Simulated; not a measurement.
{"formula": "Ni3Ga2Te2", "space_group": "R-3m", "property": "orbital make-up of the electronic states", "method": {"name": "r²SCAN, with Löwdin's projections of the states", "program": "our DFT code", "known_error": "In our tests on 61 crystals, our DFT code and VASP agreed within 0.05 eV on a centre and 1 point on a share nine times in ten, but another choice of orbitals often changes a share by 10 to 60% of itself, and typically moves a centre by 0.1 eV, or by 0.3 for an early metal's d and 0.7 for a metal's p."}, "notes": ["Our DFT code projects the states on free atoms' orbitals, made orthogonal by Löwdin's method, and our own script averages over energy, so counts and shares are approximate.", "A shell's centre is the mean energy of the middle 80% of its filled states, over all its element's atoms, and its marks are the means around their 10% and 90% points. Its count includes its share of the bonds, so a formally empty shell has one too.", "Energies are from the Fermi level, and states are counted down to −12 eV, or −17 for Ga 4s, Ga 4p, Te 5s and Te 5p. A shell may have gaps between its marks, so its centre is a mean and needn't be a level. Weight in a distant band can pull a mark far out, and the centre too.", "Densities of states are of both spins, and are converged to about 5%, except beside narrow peaks and in dips. Those at the Fermi level are averaged over about 0.1 eV, so beside a steep edge they take in its tail.", "The rest of the states lies in shells that aren't named, such as most elements' outer s, or in no orbital, as between the atoms. Most metals' empty p shells aren't projected on, so their neighbours' counts and shares take in part of that weight.", "These states are calculated without spin–orbit coupling, which would split Te 5p."], "caution": "The crystal's structure or ground state is in some doubt; see the notes after the results.", "values": {"filled_shells": {"Ni 3d": {"electrons_per_atom": 8.9, "centre_eV": -1.83, "lower_mark_eV": -3.6, "upper_mark_eV": -0.7}, "Ga 4s": {"electrons_per_atom": 1.6, "centre_eV": -5.51, "lower_mark_eV": -7.7, "upper_mark_eV": -1.0}, "Ga 4p": {"electrons_per_atom": 1.8, "centre_eV": null, "lower_mark_eV": null, "upper_mark_eV": -0.7}, "Te 5s": {"electrons_per_atom": 1.8, "centre_eV": -11.87, "lower_mark_eV": -12.7, "upper_mark_eV": -6.7}, "Te 5p": {"electrons_per_atom": 4.1, "centre_eV": -3.66, "lower_mark_eV": -6.5, "upper_mark_eV": -0.9}}, "states_at_the_fermi_level_per_eV_per_atom": 0.47, "mean_states_per_eV_per_atom_in_ranges_from_the_fermi_level": {"−1.5 to 0 eV": 1.32, "−0.3 to 0 eV": 0.62, "0 to 0.3 eV": 0.46, "0 to 1.5 eV": 0.32}, "shares_at_the_fermi_level_percent": {"Ni 3d": 45, "Te 5p": 21, "Ga 4s": 14, "Ga 4p": 12, "Te 5s": 1, "the rest": 7}, "states_at_the_fermi_level_per_eV_per_atom_of_its_element": {"Ni 3d": 0.5, "Ga 4s": 0.23, "Ga 4p": 0.2, "Te 5s": 0.014, "Te 5p": 0.36}}, "structure": {"cell": {"a": 4.924, "c": 20.271}, "sites": [["Ni", "9d", 0.5, 0, 0.5], ["Ga", "3a", 0, 0, 0], ["Ga", "3b", 0, 0, 0.5], ["Te", "6c", 0, 0, 0.2681]], "relaxed_in": "r²SCAN", "starting_structure": "a guess, made by putting other elements into a known structure and scaling its cell"}, "ground_state": {"method": "r²SCAN", "program": "our DFT code", "energy_above_hull_meV_per_atom": 300, "magnetic_order": "antiferromagnetic"}, "notes_on_the_results": {"notes": ["Part of Ga 4p lies far down, among the s bands, which pull its lower mark down to −9.6 eV, and can pull its centre too, which comes out at −3.53 eV, so neither is given as a value.", "Within 1.5 eV of the Fermi level the density of states, per eV and atom and averaged over about 0.1 eV, is highest (1.96) at −0.95 eV. It stays above half of that from −2.58 to −0.43 eV, which reaches beyond those 1.5 eV. Within 1.5 eV of the Fermi level it is lowest (0.13) at +0.85 eV.", "The remaining notes are on the crystal's structure and ground state.", "The crystal's relaxation moved far from the starting structure.", "Only some starts reach its moments, and DFT often gives such a metal moments that the real one lacks, so this one's may not be real."]}, "run_times": {"this_property": ["Our DFT code, r²SCAN single point with density of states (14 atoms, 9×9×9 k-mesh, 16×16×16 k-mesh for the density of states, spin-polarised): 2.3 min on 16 vCPUs (AMD EPYC)."]}}